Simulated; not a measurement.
{"series": "Diffusion of the host's own atoms along grain boundaries of Pt (fcc)", "what_changes": "the boundary", "about": "These values are gathered from the members' own records, and the series may have further members that aren't given here. A pair of members is compared in the methods that have both. The methods disagree on it if two put it in opposite orders, each by more than any stated margin, and it's otherwise too close to tell if one is within that margin. Signs are counted likewise. A percentage is null where the mean size is within the margin. Agreement between methods doesn't show that they're right.", "quantities": [{"quantity": "activation energy in the easiest direction, in eV", "methods_and_checks": ["Each activation energy counts from the lowest state in its own cell, so a boundary that binds the mover can have a higher one than the crystal and still carry more. H, B, C, N and O were made to travel only as interstitials. This sort missed its lab check, of activation energies in metals. Differences between guests in one metal were off by 0.41 eV, or 148% of their measured size. Differences between metals' self-diffusion were off by 0.50 eV, or 54% of their measured size. Most guests' measurements are of the triple product, which includes segregation, and were compared with the route's top over the guest in the perfect crystal. The median of three of our higher-energy boundaries stood for a polycrystal. Each was taken in its easiest direction, though a real polycrystal needs the harder ones too."], "members": [{"member": "Σ11 (113)[1-10] symmetric tilt boundary"}, {"member": "Σ3 (112)[1-10] symmetric tilt boundary"}, {"member": "Σ9 (221)[1-10] symmetric tilt boundary"}, {"member": "Σ5 (310)[001] symmetric tilt boundary"}, {"member": "Σ5 (210)[001] symmetric tilt boundary"}]}, {"quantity": "activation energy in the easiest direction less the perfect crystal's, in eV", "methods_and_checks": ["Each activation energy counts from the lowest state in its own cell, so a boundary that binds the mover can have a higher one than the crystal and still carry more. H, B, C, N and O were made to travel only as interstitials. This sort missed its lab check, of activation energies in metals. Differences between guests in one metal were off by 0.41 eV, or 148% of their measured size. Differences between metals' self-diffusion were off by 0.50 eV, or 54% of their measured size. Most guests' measurements are of the triple product, which includes segregation, and were compared with the route's top over the guest in the perfect crystal. The median of three of our higher-energy boundaries stood for a polycrystal. Each was taken in its easiest direction, though a real polycrystal needs the harder ones too."], "members": [{"member": "Σ11 (113)[1-10] symmetric tilt boundary"}, {"member": "Σ3 (112)[1-10] symmetric tilt boundary"}, {"member": "Σ9 (221)[1-10] symmetric tilt boundary"}, {"member": "Σ5 (310)[001] symmetric tilt boundary"}, {"member": "Σ5 (210)[001] symmetric tilt boundary"}]}]}